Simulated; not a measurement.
{"formula": "Sc10Ge3Si3", "space_group": "P-62m", "property": "orbital make-up of the electronic states", "method": {"name": "r²SCAN, with Löwdin's projections of the states", "program": "our DFT code", "known_error": "In our tests on 61 crystals, our DFT code and VASP agreed within 0.05 eV on a centre and 1 point on a share nine times in ten, but another choice of orbitals often changes a share by 10 to 60% of itself, and typically moves a centre by 0.1 eV, or by 0.3 for an early metal's d and 0.7 for a metal's p."}, "notes": ["Our DFT code projects the states on free atoms' orbitals, made orthogonal by Löwdin's method, and our own script averages over energy, so counts and shares are approximate.", "A shell's centre is the mean energy of the middle 80% of its filled states, over all its element's atoms, and its marks are the means around their 10% and 90% points. Its count includes its share of the bonds, so a formally empty shell has one too.", "Energies are from the Fermi level, and states are counted down to −17 eV. A shell may have gaps between its marks, so its centre is a mean and needn't be a level. Weight in a distant band can pull a mark far out, and the centre too.", "Densities of states are of both spins, and are converged to about 5%, except beside narrow peaks and in dips. Those at the Fermi level are averaged over about 0.1 eV, so beside a steep edge they take in its tail.", "The rest of the states lies in shells that aren't named, such as most elements' outer s, or in no orbital, as between the atoms. Most metals' empty p shells aren't projected on, so their neighbours' counts and shares take in part of that weight.", "The d shell of Sc is wide enough to take in part of the neighbours' states, so its weight in the filled states and at the Fermi level can be too high."], "structure": {"cell": {"a": 7.91, "c": 5.869}, "sites": [["Sc", "3f", 0.2415, 0, 0], ["Sc", "3g", 0.7585, 0, 0.5], ["Sc", "4h", "1/3", "2/3", 0.2529], ["Ge", "3f", 0.606, 0, 0], ["Si", "3g", 0.3934, 0, 0.5]], "relaxed_in": "r²SCAN", "starting_structure": "a guess, made by putting other elements into another crystal's structure, and relaxing or resizing it with learned potentials"}, "values": {"filled_shells": {"Sc 3d": {"electrons_per_atom": 1.8, "centre_eV": -1.67, "lower_mark_eV": -5.3, "upper_mark_eV": -0.2}, "Ge 4s": {"electrons_per_atom": 1.4, "centre_eV": -8.68, "lower_mark_eV": -9.5, "upper_mark_eV": -6.2}, "Ge 4p": {"electrons_per_atom": 3.4, "centre_eV": -2.46, "lower_mark_eV": -4.1, "upper_mark_eV": -1.1}, "Si 3p": {"electrons_per_atom": 3.4, "centre_eV": -2.41, "lower_mark_eV": -4.0, "upper_mark_eV": -1.1}}, "states_at_the_fermi_level_per_eV_per_atom": 0.56, "mean_states_per_eV_per_atom_in_ranges_from_the_fermi_level": {"−1.5 to 0 eV": 0.62, "−0.3 to 0 eV": 0.55, "0 to 0.3 eV": 0.57, "0 to 1.5 eV": 0.85}, "shares_at_the_fermi_level_percent": {"Sc 3d": 88, "Si 3p": 2, "Ge 4p": 2, "the rest": 8}, "states_at_the_fermi_level_per_eV_per_atom_of_its_element": {"Sc 3d": 0.79, "Ge 4s": 0.005, "Ge 4p": 0.067, "Si 3p": 0.071}}, "ground_state": {"method": "r²SCAN", "program": "our DFT code", "energy_above_hull_meV_per_atom": 0, "magnetic_order": "none"}, "notes_on_the_results": {"notes": ["Within 1.5 eV of the Fermi level the density of states, per eV and atom and averaged over about 0.1 eV, is highest (1.31) at +1.10 eV. Within 1.5 eV of the Fermi level it is lowest (0.23) at −0.75 eV."]}, "run_times": {"this_property": ["Our DFT code, r²SCAN single point with density of states (16 atoms, 150 k-points, 1,100-point k-mesh for the density of states): 36 s on 16 vCPUs (AMD EPYC)."]}}